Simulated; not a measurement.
{"formula": "CmMnPO", "space_group": "P4/nmm", "property": "effective masses", "method": {"name": "r²SCAN without spin–orbit coupling or phonons, as the bare bands' conductivity masses, averaged over each edge's carriers at 300 K", "program": "The DFT code and BoltzTraP2 26.3.1", "known_error": "We have no test on magnets or on bands as narrow as its electrons', whose masses depend strongly on the functional, and whose real carriers often hop as small polarons."}, "notes": ["A carrier's mass is the harmonic mean over directions.", "The distance to the next band is the least at one k-point, among the states within 0.1 eV of the edge.", "The masses are averaged over magnetic domains.", "The moments are held in their order, which a real crystal may have lost at 300 K. Another order, even of nearly the same energy, can halve or double a heavy mass.", "Values are capped at 50 mₑ. A heavier mass is only rough, and the interpolation's noise can make it far too light.", "In reality an actinide's 5f bands are much changed by spin–orbit coupling and by correlation, which are left out, so the figures for any edge that is made of them are only a rough guide.", "The remaining notes are on the crystal's structure and ground state.", "Nearly all the compounds of Cm from which the hull is built are copies of like elements' compounds, so a missing competing phase is likelier than usual.", "r²SCAN can choose the wrong magnetic order, or give one to a crystal that really has none."], "caution": "Some of these results are doubtful; see the notes after them.", "values": {"electron_mass_mₑ": 3.7, "electron_masses_by_direction_mₑ": {"in the ab plane": 2.5, "along c": "over 50"}, "electron_density_of_states_mass_mₑ": 4.7, "effective_density_of_conduction_states_at_300_K_per_cm3": 2.5e+20, "conduction_bottom_at": "A", "distance_to_the_next_conduction_band_of_its_spin_eV": 0.04, "hole_mass_mₑ": 0.8, "hole_masses_by_direction_mₑ": {"in the ab plane": 0.54, "along c": 20}, "hole_density_of_states_mass_mₑ": 2.0, "effective_density_of_valence_states_at_300_K_per_cm3": 6.9e+19, "valence_top_at": "Γ", "distance_to_the_next_valence_band_of_its_spin_eV": 0.0}, "structure": {"origin_choice": 2, "cell": {"a": 3.956, "c": 8.631}, "sites": [["Cm", "2c", 0.25, 0.25, 0.3617], ["Mn", "2a", 0.75, 0.25, 0], ["P", "2c", 0.25, 0.25, 0.8378], ["O", "2b", 0.75, 0.25, 0.5]], "relaxed_in": "r²SCAN", "starting_structure": "a guess, made by putting other elements into another crystal's structure, with its cell estimated from like compounds, by learned potentials and a fit to DFT's volumes"}, "ground_state": {"method": "r²SCAN", "program": "dft", "energy_above_hull_meV_per_atom": 0, "magnetic_order": "antiferromagnetic", "kind_of_order_is_decided_in_this_method": false}, "notes_on_the_results": {"notes": ["Electrons, whose edge lies at A: 2.48 mₑ in the ab plane and 68 along c, with a harmonic mean of 3.65. Their density-of-states mass, with all bands and valleys, is 4.66 mₑ. At the edge's own wavevector, the next band of its spin lies 0.06 eV higher. Among the states within 0.1 eV of the edge, that vertical distance falls to about 0.04 eV.", "The gap of these bands, 0.71 eV, is well under HSE06's, 1.52, so their edges may be other states than the real ones, or have other shapes.", "The remaining notes are on the crystal's structure and ground state.", "Without a U, the gap in r²SCAN of a compound with moments on an open d shell can be several times too narrow.", "Its orders lie further apart than couplings of spins could put them, mostly by their fillings of the 5f orbitals, so the order is in doubt."]}, "run_times": {"this_property": ["r²SCAN single point with band energies, 6 runs (8 atoms, 294 k-points, spin-polarised): from 57 s (bands at 82 k-points) to 82 s (bands at 286 k-points) on 16 vCPUs (Intel Xeon), summing to 6.8 min.", "BoltzTraP2, band interpolation and Boltzmann transport (8 atoms, 10 bands, 779 irreducible k-points): 40 s on 4 vCPUs (AMD EPYC).", "Together these used 1.9 vCPU-hours."]}}